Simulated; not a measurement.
{"material": "amorphous Ge₂₄Sb₂₀Se₅₀.₄Te₅.₆", "family": "chalcogenide glasses", "design": {"Ge": 24, "As": 0, "Sb": 20, "Si": 0, "Ga": 0, "chalcogens": {"Se": 90, "Te": 10}}, "nominal_atomic_percent": {"Ge": 24, "Sb": 20, "Se": 50.4, "Te": 5.6}, "method": "One small cell of this glass, which a learned potential quenched from the melt. r²SCAN-D3 in the DFT code relaxed the atoms without spin, in a cell whose volume the potential had set, and HSE06 was run on the result. A gap lies between a cell's highest filled and lowest empty levels at Γ. The gap without tail states leaves about four orbitals per hundred atoms out of each band. The formation energy is from the elements' crystals, with no correction. The quench is many orders of magnitude faster than any real melt's, and the glass has no hydrogen or pores, so a deposited film may be denser or lighter. This composition may crystallise or unmix when it is really melted. In tests r²SCAN-D3 lowered the potential's resting cells by 20 to 75 meV/atom, so the potential's structures are approximate.", "check_against_measurements": "None of these values has been checked against measurements.", "atoms_in_the_cell": {"Ge": 19, "Sb": 16, "Se": 40, "Te": 5}, "shows_crystalline_order": false, "formation_energy_ev_per_atom": -0.136, "r2scan_gap_ev": 0.851, "r2scan_gap_without_tail_states_ev": 1.42, "hse06_gap_ev": 1.2, "hse06_gap_without_tail_states_ev": 1.8, "relaxation": {"converged": true, "steps": 27, "energy_change_ev": -3.802, "largest_force_left_ev_per_angstrom": 0.041}, "structure_from_the_learned_potential": {"cubic_cell_side_angstrom": 13.432, "positions_angstrom": {"Ge": [[3.196, 9.092, 6.71], [0.998, 6.579, 5.312], [11.26, 8.24, 10.649], [9.047, 12.781, 10.209], [0.83, 2.716, 9.041], [0.7, 7.641, 8.749], [11.617, 4.178, 4.849], [4.131, 12.152, 12.767], [6.105, 0.752, 7.526], [0.067, 5.393, 1.753], [0.162, 12.424, 4.836], [8.197, 7.01, 10.587], [11.21, 5.866, 7.875], [6.174, 1.647, 10.071], [3.086, 11.815, 6.849], [8.814, 9.987, 2.65], [12.06, 0.81, 10.674], [5.76, 10.71, 9.111], [6.496, 3.737, 5.996]], "Sb": [[0.938, 12.709, 0.863], [2.509, 10.342, 11.523], [6.664, 11.049, 5.318], [6.388, 9.391, 11.408], [0.457, 9.809, 0.056], [10.174, 3.362, 8.284], [4.985, 3.552, 13.107], [10.535, 12.878, 2.806], [1.697, 1.826, 12.651], [6.471, 7.822, 3.58], [10.144, 4.855, 1.275], [5.71, 1.947, 2.889], [2.568, 8.491, 1.564], [12.747, 8.662, 4.88], [9.999, 11.366, 12.312], [4.86, 5.166, 8.572]], "Se": [[6.427, 4.067, 10.338], [1.21, 13.329, 6.751], [8.609, 8.933, 4.812], [1.196, 10.388, 4.091], [0.563, 5.573, 7.504], [7.022, 5.72, 7.157], [7.933, 12.225, 2.806], [7.079, 2.459, 0.749], [7.888, 1.817, 6.196], [11.063, 10.409, 1.986], [4.399, 3.085, 7.017], [5.693, 9.225, 7.186], [12.015, 10.477, 10.88], [11.69, 6.879, 2.02], [10.932, 13.273, 8.84], [7.692, 8.378, 1.344], [10.102, 3.214, 3.307], [3.397, 12.264, 1.599], [9.788, 7.608, 12.359], [11.882, 2.521, 6.516], [3.924, 12.267, 9.097], [5.088, 9.99, 3.54], [1.958, 6.16, 0.572], [7.662, 12.024, 8.332], [0.555, 4.485, 4.003], [8.32, 1.396, 11.123], [9.806, 7.887, 8.744], [4.071, 8.595, 12.659], [0.957, 0.365, 10.391], [3.316, 6.999, 5.314], [4.759, 13.059, 5.518], [11.947, 3.215, 10.293], [6.474, 11.649, 12.677], [0.227, 0.61, 3.068], [13.219, 6.939, 10.832], [11.36, 0.128, 12.859], [2.98, 8.174, 9.011], [6.237, 4.345, 3.751], [10.639, 6.234, 5.568], [4.311, 1.105, 11.938]], "Te": [[3.229, 2.931, 1.862], [12.469, 3.436, 0.411], [12.943, 9.597, 7.539], [11.067, 12.098, 5.437], [2.239, 4.11, 10.839]]}}, "structure_relaxed_by_dft": {"cubic_cell_side_angstrom": 13.432, "positions_angstrom": {"Ge": [[3.095, 8.886, 7.09], [0.701, 6.6, 5.408], [10.894, 8.167, 10.75], [9.176, 12.57, 9.798], [1.287, 2.128, 9.165], [0.46, 7.325, 8.881], [11.532, 4.071, 4.555], [4.521, 12.579, 12.725], [6.294, 0.87, 7.378], [13.15, 5.778, 1.533], [13.269, 12.473, 4.986], [7.705, 7.635, 10.365], [10.869, 5.532, 7.902], [6.265, 1.331, 10.047], [3.111, 11.812, 6.299], [8.922, 9.671, 2.789], [12.248, 0.386, 10.565], [5.762, 10.723, 8.737], [6.649, 3.868, 5.926]], "Sb": [[2.394, 12.844, 2.285], [2.911, 10.548, 11.898], [6.751, 11.504, 4.89], [6.135, 9.795, 11.142], [1.034, 10.88, 0.686], [10.571, 2.705, 7.872], [4.956, 3.769, 12.633], [10.68, 12.799, 2.601], [1.851, 1.598, 0.479], [6.531, 7.834, 4.4], [9.834, 4.801, 1.115], [5.995, 2.079, 2.589], [2.459, 8.739, 1.925], [12.351, 8.682, 5.148], [9.834, 11.268, 12.196], [4.754, 5.09, 8.728]], "Se": [[6.47, 3.929, 10.407], [1.22, 0.002, 6.618], [8.715, 9.122, 5.125], [0.784, 10.373, 4.315], [0.137, 5.378, 7.471], [7.304, 5.633, 7.253], [7.826, 11.78, 2.478], [7.071, 2.547, 0.27], [8.069, 1.928, 6.013], [11.084, 10.184, 1.962], [4.562, 3.113, 6.969], [5.617, 8.711, 7.471], [12.034, 10.111, 11.483], [11.128, 6.878, 2.075], [11.313, 12.688, 8.697], [7.627, 7.894, 1.937], [10.048, 3.024, 3.048], [4.892, 12.731, 1.581], [9.289, 7.421, 12.291], [12.334, 2.419, 5.993], [3.908, 12.192, 8.675], [4.92, 9.919, 4.04], [1.496, 6.797, 0.443], [7.789, 11.922, 7.876], [0.402, 4.757, 3.714], [8.655, 1.452, 10.227], [9.471, 8.621, 8.925], [4.25, 8.938, 13.429], [1.109, 0.08, 10.762], [3.03, 6.816, 5.545], [5.007, 0.08, 5.346], [12.317, 2.744, 9.995], [6.726, 12.251, 11.859], [13.105, 0.429, 3.034], [12.648, 6.559, 10.74], [11.08, 0.048, 12.689], [2.702, 7.778, 9.344], [6.37, 4.518, 3.679], [10.48, 5.941, 5.505], [3.735, 1.401, 12.016]], "Te": [[3.431, 3.253, 2.139], [12.311, 3.89, 0.025], [12.823, 9.428, 7.814], [10.691, 12.297, 5.426], [2.46, 4.218, 10.516]]}}, "run_times": ["a learned potential's quench at 0.5 K/ps in LAMMPS, 4 melts to a run, 4 runs (399 to 401 atoms): 7,008 to 7,135 s each on 4 vCPUs (AMD EPYC).", "a learned potential's quench of 6 small cells in LAMMPS (79 atoms): 231 s on 4 vCPUs (AMD EPYC).", "r²SCAN-D3 relaxation, 6 runs (79 to 82 atoms): 222 to 714 s each on 16 vCPUs (AMD EPYC, Intel Xeon).", "r²SCAN-D3 single point, 6 runs (79 to 82 atoms): 10 to 16 s each on 16 vCPUs (AMD EPYC).", "HSE06 single point, 6 runs (79 to 82 atoms): 23 to 76 s each on 16 vCPUs (AMD EPYC, Intel Xeon)."]}